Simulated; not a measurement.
{"material": "Cmcm ZrSi₂(010) on P4/nmm WO₃(001)", "family": "metals on semiconductors and insulators", "design": {"substrate": "WO3", "film": "ZrSi2", "fit": 1}, "method": "One abrupt interface between two stoichiometric slabs in vacuum, at 0 K, with the film strained to the substrate. Indices are on the axes of each space group's standard setting. Each crystal was relaxed beforehand in r²SCAN+rVV10 in VASP. The learned potential PET-MAD ranked its faces and endings, and with D3 chose the arrangement, and but for magnetic metals and some other magnets set the film's thinning and inner displacements and each slab's far face, which DFT holds as they are. r²SCAN+rVV10 in our DFT code (PAW, 480 eV, dipole correction) relaxed up to 6 Å on each side of the interface, and the same atoms of each slab alone, for up to three pairs of endings. The values are those of the pair with the highest work of separation less the cost of its two cuts, which is the potential's less what the bare slabs gain in DFT. That pair's bare film is then compared, by its shape, with a table, made once beforehand, of the substrates that this library's calculations relaxed for the same cut of its face. Here the most like of them lies clearly above the lowest in a cell that tiles this one, of those with no more paired anions. So the film is also started from that lowest slab, strained to fit, and relaxed and run in the same way as the search's. It ends 0.15 J/m² lower, so the work of separation, the film's bare levels and the dipole are that film's. Band edges are those of the unstrained bulk crystals in HSE06, plus any spin–orbit shift, lined up by the atoms' potentials in each slab's middle, and followed to the interface along any field there. The spin–orbit shifts of WO₃ are from r²SCAN in VASP.", "check_against_measurements": {"summary": "The barriers were compared with published measurements on 249 pairs, whatever face was measured and with a pair's two barriers related by its measured gap, and were 0.45 eV off for electrons and 0.53 for holes (root mean square), with the largest misses on wide gaps. Their differences between two substrates under one metal beat predicting none, though for electrons only narrowly without the gaps of over 5 eV, but those between two metals on one substrate didn't: they were 0.44 eV off against 0.38, though 70% of those measured at 0.2 eV or more had the right sign. The works were compared with those of 62 pairs, mostly from liquid drops on ceramics or glass and then raised by 28% (the median by which the solid metals' calculated surface energies exceed their liquids' measured surface tensions), and were 0.76 J/m² too high on average, most of all on nitrides, SiC and diamond, and their differences were worse than predicting none (1.04 against 0.54 J/m²). The dipole is unchecked. Where two metals' barriers were calculated to differ by 0.65 eV or more, the measured difference was typically a third of that, so a ranking of metals is the calculation's, and may not hold in real contacts. The 25 electron barriers that were calculated at 0.6 eV or less, with 1.5 eV or more for holes, were 0.5 eV too low on average. About a fifth of the library was added after this comparison: most of its magnets, ordered alloys and semimetals, every crystal of over 24 atoms, and those with Pr, Nd or a noble gas. Eleven electron barriers with those metals, seven of them Cr's, were then 0.77 eV off, or 0.43 without Cr on BN, which was 2.2 eV too low. Three more were stopped unfinished.", "properties": {"electron barrier": {"bar": "missed, with an error in a change of substrate of 0.63 eV, against a bar of 0.40 and 1.31 for predicting no change", "least_change_taken_as_resolved": "0.65 eV"}, "hole barrier": {"bar": "missed, with an error in a change of substrate of 0.80 eV, against a bar of 0.40 and 1.71 for predicting no change", "least_change_taken_as_resolved": "0.8 eV"}}, "failed": {"a barrier's change between two metals on one substrate": "an error of 0.44 eV, against a bar of 0.40 and 0.38 for predicting no change", "work of separation": "an error in a change of 1.04 J/m², against a bar of 0.45 and 0.54 for predicting no change"}}, "known_limit": "Against measurements of liquid metals on crystals with a gap, this method's works of separation did worse than predicting no change. They are those of ideal, clean faces, and can be many times the measured ones, above all on diamond, SiC and nitrides.", "warnings": ["Nothing tests how far the two crystals would react in time, or whether this interface could be grown. Other faces, endings or oxygen contents can give very different values."], "caution": "Some of these results are doubtful; see the notes after them.", "substrate": {"formula": "WO3", "space_group": "P4/nmm", "lattice_lengths_A": [5.302, 5.302, 3.92], "face": "(001)", "cells_in_the_ending": 1, "outer_planes_before_relaxing": "O, WO₄ at 2.0 Å, W at 2.3 Å (the cut goes through a plane of O₂, and leaves it partly filled, with O)", "on_the_relaxed_bare_face": "each element's outermost atom lies at a depth of 0.0 Å for O and 1.7 Å for W", "hse06_gap_eV": 1.66, "r2scan_rvv10_gap_without_spin_orbit_coupling_eV": 0.94, "spin_orbit_coupling_included": true, "bare_ionisation_energy_eV": 8.54, "bare_electron_affinity_eV": 6.88}, "film": {"formula": "ZrSi2", "space_group": "Cmcm", "lattice_lengths_A": [3.682, 14.811, 3.664], "face": "(010)", "cells_in_the_ending": 1, "outer_planes_before_relaxing": "Zr, Si at 0.8 Å, Si at 2.3 Å", "on_the_relaxed_bare_face": "each element's outermost atom lies at a depth of 0.0 Å for Si and 0.6 Å for Zr", "note": "The lattice lengths are the unstrained crystal's, and the bare levels the strained film's.", "bare_work_function_eV": 4.07}, "fit": "2 cells of ZrSi₂(010) on 1 of WO₃(001), with [10-1] along [100], in 28.1 Å² and 72 atoms; the film is strained by +2.3% and +1.8% in the plane and −1.3% along its normal", "values": {"electron_barrier_eV": -0.96, "hole_barrier_eV": 2.62, "work_of_separation_J_per_m2": 2.04, "shortest_distance_across_A": 2.11, "interface_dipole_eV": -1.85}, "standard_errors": {"electron_barrier_eV": 0.96, "hole_barrier_eV": 0.96, "interface_dipole_eV": 0.96}, "definitions": {"electron_barrier_eV": "The substrate's conduction edge less the Fermi level.", "hole_barrier_eV": "The Fermi level less the substrate's valence edge.", "work_of_separation_J_per_m2": "The energy to part the interface into two relaxed slabs, with the film still strained.", "shortest_distance_across_A": "The shortest distance between an atom of the substrate and one of the film.", "interface_dipole_eV": "How far joining raises the film's levels against the substrate's, from where a common vacuum level puts them.", "standard_errors": "Rough allowances for tied endings, a field in a slab, charge in r²SCAN's bands or a semimetal's gap on the k-mesh. They aren't statistical, and leave out the method's own error."}, "search": ["the learned potential PET-MAD, with D3's dispersion, relaxed 30 placings of 3 pairs of endings, and has a work of separation of 2.10 J/m² for this one, against its own bare slabs", "WO₃ ends, before relaxing and in one cell of its face, in O, WO₄ at 2.0 Å, W at 2.3 Å (the cut goes through a plane of O₂, and leaves it partly filled, with O)", "ZrSi₂ ends, before relaxing and in one cell of its face, in Zr, Si at 0.8 Å, Si at 2.3 Å"], "other_endings": ["with ZrSi₂ ending in Si, Zr at 0.8 Å, Si₂ at 2.9 Å, the search's own cells rank 0.85 J/m² behind in the same DFT, and that pair was taken no further", "with ZrSi₂ ending in Si₂, Zr at 2.1 Å, Si at 2.9 Å, the search's own cells rank 0.90 J/m² behind in the same DFT, and that pair was taken no further"], "bonding": "shortest distance across 2.11 Å (Zr–O, the film's atom first); contacts within 1.17 times their covalent radii and 0.7 Å of both atoms' shortest: Zr–O 14.2 per nm² at 2.11–2.34 Å", "structure": {"cell_A": [[5.302, 0.0, 0.0], [0.0, 5.302, 0.0], [0.0, 0.0, 50.4]], "symbols": "O W O O O O W O O W O O O O W O O W O O O O W O O W O O O O W O O W O O O O W O O W O O O O W O Si Si Zr Si Si Zr Si Si Zr Si Si Zr Si Si Zr Si Si Zr Si Si Zr Si Si Zr", "substrate_atoms": 48, "positions_from_the_learned_potential_A": [[5.3, 2.65, 6.68], [0.01, 2.65, 8.36], [3.95, 1.3, 8.64], [1.35, 1.3, 8.64], [1.35, 4.01, 8.63], [3.94, 4.0, 8.63], [2.66, 0.0, 9.05], [5.3, 2.66, 10.69], [2.65, 5.3, 10.77], [0.0, 2.65, 12.44], [3.98, 1.33, 12.7], [1.33, 1.33, 12.7], [1.33, 3.98, 12.7], [3.98, 3.98, 12.7], [2.65, 0.0, 12.95], [0.0, 2.65, 14.61], [2.65, 0.0, 14.71], [0.0, 2.65, 16.36], [3.98, 1.33, 16.62], [1.33, 1.33, 16.62], [1.33, 3.98, 16.62], [3.98, 3.98, 16.62], [2.65, 0.0, 16.87], [0.0, 2.65, 18.53], [2.65, 0.0, 18.63], [0.0, 2.65, 20.28], [3.98, 1.33, 20.54], [1.33, 1.33, 20.54], [1.33, 3.98, 20.54], [3.98, 3.98, 20.54], [2.65, 0.0, 20.79], [0.0, 2.65, 22.45], [2.65, 0.0, 22.55], [0.0, 2.65, 24.2], [3.98, 1.33, 24.46], [1.33, 1.33, 24.46], [1.33, 3.98, 24.46], [3.98, 3.98, 24.46], [2.65, 5.3, 24.53], [0.0, 2.66, 26.4], [2.66, 5.3, 26.48], [0.01, 2.65, 28.12], [3.99, 1.32, 28.32], [1.26, 1.38, 28.89], [1.34, 3.96, 28.33], [4.06, 3.9, 28.9], [2.66, 5.3, 28.33], [2.67, 5.3, 30.25], [2.67, 5.29, 43.72], [0.01, 5.3, 43.72], [1.33, 3.96, 41.57], [1.33, 1.31, 40.86], [2.66, 2.64, 39.31], [2.66, 5.3, 38.54], [3.99, 3.97, 36.42], [1.34, 3.97, 36.42], [0.01, 5.3, 34.3], [2.66, 5.3, 33.47], [1.28, 3.91, 32.0], [3.98, 3.98, 31.21], [0.01, 2.63, 43.72], [2.66, 2.64, 43.72], [3.98, 1.31, 41.57], [3.98, 3.97, 40.86], [0.01, 5.3, 39.31], [0.01, 2.65, 38.54], [1.34, 1.32, 36.42], [3.99, 1.32, 36.42], [2.66, 2.64, 34.3], [0.01, 2.65, 33.57], [4.05, 1.38, 32.0], [1.35, 1.3, 31.21]], "relaxed_positions_A": [[5.3, 2.65, 6.68], [0.01, 2.65, 8.36], [3.95, 1.3, 8.64], [1.35, 1.3, 8.64], [1.35, 4.01, 8.63], [3.94, 4.0, 8.63], [2.66, 0.0, 9.05], [5.3, 2.66, 10.69], [2.65, 5.3, 10.77], [0.0, 2.65, 12.44], [3.98, 1.33, 12.7], [1.33, 1.33, 12.7], [1.33, 3.98, 12.7], [3.98, 3.98, 12.7], [2.65, 0.0, 12.95], [0.0, 2.65, 14.61], [2.65, 0.0, 14.71], [0.0, 2.65, 16.36], [3.98, 1.33, 16.62], [1.33, 1.33, 16.62], [1.33, 3.98, 16.62], [3.98, 3.98, 16.62], [2.65, 0.0, 16.87], [0.0, 2.65, 18.53], [2.65, 0.0, 18.63], [0.0, 2.65, 20.28], [3.98, 1.33, 20.54], [1.33, 1.33, 20.54], [1.33, 3.98, 20.54], [3.98, 3.98, 20.54], [2.65, 0.0, 20.79], [0.0, 2.65, 22.45], [2.65, 0.0, 22.55], [0.0, 2.65, 24.2], [3.98, 1.33, 24.46], [1.33, 1.33, 24.46], [1.33, 3.98, 24.46], [3.98, 3.98, 24.46], [2.65, 5.3, 24.56], [0.0, 2.65, 26.4], [2.65, 5.3, 26.49], [0.0, 2.65, 28.13], [3.98, 1.33, 28.31], [1.27, 1.37, 28.85], [1.32, 3.97, 28.31], [4.04, 3.92, 28.85], [2.65, 5.3, 28.35], [2.65, 5.3, 30.25], [2.66, 5.29, 43.77], [-0.0, 5.3, 43.78], [1.32, 3.97, 41.63], [1.33, 1.32, 40.91], [2.65, 2.65, 39.37], [2.65, 5.3, 38.59], [3.98, 3.98, 36.47], [1.33, 3.97, 36.48], [0.01, 5.3, 34.36], [2.66, 5.3, 33.47], [1.28, 3.93, 32.01], [3.99, 3.97, 31.19], [0.01, 2.64, 43.77], [2.65, 2.65, 43.78], [3.98, 1.32, 41.63], [3.98, 3.97, 40.91], [0.0, 5.3, 39.37], [0.0, 2.65, 38.59], [1.33, 1.32, 36.47], [3.98, 1.32, 36.48], [2.66, 2.65, 34.36], [0.0, 2.65, 33.56], [4.03, 1.37, 32.01], [1.32, 1.33, 31.19]], "largest_force_eV_per_A": 0.041}, "notes_on_the_results": {"warnings": ["Alone, the slab of WO₃ carries a field, by which its bare levels were moved 0.13 eV.", "WO₃'s bare levels, and so the dipole, are those of its partly filled plane, and may be far from a real surface's. So may the line-up, where the crystals hardly bond.", "The Fermi level has reached r²SCAN's own conduction band, whose carriers hold it back, so the barriers are less sure. The edges are read just behind the relaxed atoms.", "A negative barrier's size isn't reliable, since the edges were corrected after the charge had settled, and the k-mesh misses the band's extremum. It means that there is little or no barrier, and that the other is about the gap.", "Alone, the slab of ZrSi₂ has rearranged, moving an atom of Si by 1.2 Å. Its bare levels are that slab's, and the work is measured against it.", "The joined cell is the search's own, and wasn't started again from the lower bare film, so it may not be the lowest. A lower one would have a higher work, and could have another line-up and dipole.", "The comparison with measurements had each search's own bare slabs and joined cell, so it doesn't test a work that is found this way."]}, "run_times": ["structure search with the learned potential PET-MAD and D3 (72 atoms): 164 s on 16 vCPUs (AMD EPYC).", "r²SCAN+rVV10 potentials and edges of a bulk crystal in our DFT code (8 atoms): 8 s on 16 vCPUs (Intel Xeon).", "HSE06 band edges of a bulk crystal in our DFT code (8 atoms): 5 s on 16 vCPUs (AMD EPYC).", "r²SCAN+rVV10 relaxation of a slab in our DFT code, 7 runs (24 to 72 atoms): 14 to 578 s each on 16 vCPUs (AMD EPYC, Intel Xeon).", "r²SCAN+rVV10 single point of a slab in our DFT code, 7 runs (24 to 72 atoms): 12 to 104 s each on 16 vCPUs (AMD EPYC, Intel Xeon).", "r²SCAN+rVV10 relaxation of the film that starts from the table's slab in our DFT code (24 atoms): 50 s on 16 vCPUs (Intel Xeon).", "r²SCAN+rVV10 single point of the film that starts from the table's slab in our DFT code (24 atoms): 22 s on 16 vCPUs (Intel Xeon).", "HSE06 band edges of WO₃, at listed points and over the zone, in our DFT code (8 atoms): 8 s on 16 vCPUs (AMD EPYC)."]}